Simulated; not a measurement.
{"formula": "CoSc6I10", "space_group": "P-1", "property": "magnetic ground state among collinear orders", "method": {"name": "r²SCAN+rVV10", "program": "dft", "known_error": "On insulators without a U in our tests, it told rightly whether a magnet has a net moment or is an antiferromagnet in 124 of 135, missed measured ordered moments by 0.4 μB on average, and gave an order to 9 of 22 that really have none. Its competing phases and elements may have used any of our builds. Put on one zero, their energies agreed within 0.13 meV per atom in nine of ten, but about one magnetic run in fifty ended in another state."}, "notes": ["The moments are spins alone, and a site's is that within a sphere whose radius is about 0.4 of its atom's shortest bond.", "A label such as Sc1 counts that element's sites, in the structure's order.", "The values with spin–orbit coupling rest on a further run, with no atom moved and the spins started along c. All the others leave it out.", "Without a U, the gap in r²SCAN+rVV10 of a compound with moments on an open d shell can be several times too narrow."], "caution": "Some of these results are doubtful; see the notes after them.", "values": {"magnetic_order": "ferromagnetic", "kind_of_order_is_decided_in_this_method": false, "net_moment_μB_per_formula_unit": 1.0, "magnetisation_T": 0.021, "site_moments_μB": {"Co": -0.33, "Sc1": 0.11, "Sc2": 0.08, "Sc3": 0.08}, "with_spin_orbit": {"sizes_of_spin_moments_μB": {"Co": 0.33}, "net_spin_moment_μB_per_formula_unit": 1.0}, "without_it_on_the_same_k_points": {"sizes_of_spin_moments_μB": {"Co": 0.33}, "net_spin_moment_μB_per_formula_unit": 1.0}, "list_of_orders": [{"order": "spins opposed in none of the Co–Co pairs at 7.21 Å, all at 9.13 Å and all at 9.18 Å", "energy_meV_per_magnetic_atom": -0.3}, {"order": "spins opposed in none of the Co–Co pairs at 7.21 Å, none at 9.13 Å and all at 9.18 Å", "energy_meV_per_magnetic_atom": -0.1}, {"order": "spins opposed in none of the Co–Co pairs at 7.21 Å, all at 9.13 Å and none at 9.18 Å", "energy_meV_per_magnetic_atom": 0.0}, {"order": "parallel spins", "energy_meV_per_magnetic_atom": 0}, {"order": "spins opposed in all of the Co–Co pairs at 7.21 Å, none at 9.13 Å and all at 9.18 Å", "energy_meV_per_magnetic_atom": 1.2}]}, "structure": {"cell": {"a": 7.21, "b": 9.133, "c": 9.177, "alpha": 107.34, "beta": 97.06, "gamma": 104.74}, "sites": [["Co", "1a", 0, 0, 0], ["Sc", "2i", 0.0283, 0.7392, 0.9243], ["Sc", "2i", 0.1088, 0.0382, 0.7627], ["Sc", "2i", 0.3451, 0.1214, 0.1611], ["I", "2i", 0.0872, 0.3659, 0.8193], ["I", "2i", 0.2089, 0.7373, 0.6514], ["I", "2i", 0.2664, 0.091, 0.4623], ["I", "2i", 0.3523, 0.4496, 0.2726], ["I", "2i", 0.4518, 0.8133, 0.0932]], "relaxed_in": "r²SCAN+rVV10", "starting_structure": "a guess, made by putting other elements into another crystal's structure, and relaxing or resizing it with learned potentials"}, "ground_state": {"method": "r²SCAN+rVV10", "program": "dft", "energy_above_hull_meV_per_atom": 10}, "notes_on_the_results": {"notes": ["By their coarse meshes of k-points, the list's energies can be several meV off.", "The magnetic order is undecided, since the lowest states are too close to rank with confidence. One of them has opposed spins and no net moment, and the values are for another. The opposed moments on Co are too small to count in the order's name, and over 0.5 μB they would make it ferrimagnetic. The spins lie 7.2 Å or more apart and hardly couple, so they would be paramagnetic at all but the lowest temperatures.", "No state is clearly lower than this one, of those found from 13 collinear starts. The list's distances and energies, per Co, are from rougher runs with fewer k-points, on the structure relaxed from parallel spins. With the full k-points, and relaxed only where that promised a gain, the best other state lies 0.3 meV per Co lower. That is so slight that parallel spins are shown by convention. The gap depends on the order: in r²SCAN+rVV10 and on the same k-points, another state, with opposed spins and no net moment, has a gap that is 0.08 eV wider. The list leaves out further states, from +1.5 up."]}}